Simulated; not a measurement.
{"material": "R-3m Ba₂NF(0001) on R-3c Al₂O₃(0001)", "family": "junctions of semiconductors and insulators", "design": {"substrate": "Al2O3", "film": "Ba2NF", "fit": 1}, "method": "One abrupt interface between two stoichiometric slabs in vacuum, at 0 K, with the film strained to the substrate. Indices are on the axes of each space group's standard setting. Each crystal was relaxed beforehand in r²SCAN+rVV10 in VASP. The learned potential PET-MAD ranked its faces and endings, and with D3 chose the arrangement, and but for magnetic metals and some other magnets set the film's thinning and inner displacements and each slab's far face, which DFT holds as they are. r²SCAN+rVV10 in our DFT code (PAW, 480 eV, dipole correction) relaxed up to 6 Å on each side of the interface, and the same atoms of each slab alone, for up to three pairs of endings. The values are those of the pair with the highest work of separation less the cost of its two cuts, which is the potential's less what the bare slabs gain in DFT. Band edges are those of the unstrained bulk crystals in HSE06, plus any spin–orbit shift from r²SCAN in VASP, lined up by the atoms' potentials in each slab's middle, and followed to the interface along any field there.", "check_against_measurements": {"summary": "The valence offsets were compared with published measurements on 103 pairs, whatever face was measured, and the conduction offsets on 40, many of them derived from measured gaps. They were 0.91 and 0.93 eV off (root mean square). Half of the valence offsets were within 0.38 eV, but 19 missed by over 1 eV, and the worst by 3.9 eV. Sorted afterwards, those with a face that is said to be made neutral by a partly filled plane, or with a warning of a field, did no better than predicting no change, and those with a gap of over 6 eV were about 1.2 eV off. The work and the dipole are unchecked. About a fifth of the library was added after this comparison: most of its magnets, ordered alloys and semimetals, every crystal of over 24 atoms, and those with Pr, Nd or a noble gas.", "properties": {"valence offset": {"bar": "missed, with a mean error in a change of 0.92 eV, against a bar of 0.35 and 1.76 for predicting no change", "least_change_taken_as_resolved": "0.95 eV"}, "conduction offset": {"bar": "missed, with a mean error in a change of 0.70 eV, against a bar of 0.35 and 1.42 for predicting no change", "least_change_taken_as_resolved": "0.95 eV"}}}, "known_limit": "Our DFT code often warns that a k-mesh, which is shifted off Γ, lacks the crystal's symmetry. For 107 bulk crystals with that warning, the HSE06 gaps were within 0.1 eV of VASP's. Its effect on the slabs is untested.", "warnings": ["Nothing tests how far the two crystals would react in time, or whether this interface could be grown. Other faces, endings or oxygen contents can give very different values."], "caution": "Some of these results are doubtful; see the notes after them.", "substrate": {"formula": "Al2O3", "space_group": "R-3c", "lattice_lengths_A": [4.749, 4.749, 12.952], "face": "(0001)", "cells_in_the_ending": 1, "outer_planes_before_relaxing": "Al, O₃ at 0.8 Å, Al at 1.7 Å, Al at 2.2 Å", "on_the_relaxed_bare_face": "each element's outermost atom lies at a depth of 0.0 Å for Al and 0.2 Å for O", "hse06_gap_eV": 8.2, "r2scan_rvv10_gap_without_spin_orbit_coupling_eV": 7.18, "spin_orbit_coupling_included": false, "bare_ionisation_energy_eV": 7.6, "bare_electron_affinity_eV": -0.6}, "film": {"formula": "Ba2NF", "space_group": "R-3m", "lattice_lengths_A": [3.977, 3.977, 19.709], "face": "(0001)", "cells_in_the_ending": 2, "outer_planes_before_relaxing": "F, Ba₂ at 1.8 Å", "on_the_relaxed_bare_face": "each element's outermost atom lies at a depth of 0.0 Å for F, 1.2 Å for Ba and 2.6 Å for N", "note": "The lattice lengths are the unstrained crystal's, and the bare levels the strained film's.", "hse06_gap_eV": 1.84, "r2scan_rvv10_gap_without_spin_orbit_coupling_eV": 1.1, "spin_orbit_coupling_included": true, "bare_ionisation_energy_eV": 3.22, "bare_electron_affinity_eV": 1.38}, "fit": "4 cells of Ba₂NF(0001) on 3 of Al₂O₃(0001), with [11-20] along [10-10], in 58.6 Å² and 184 atoms; the film is strained by +3.4% and +3.4% in the plane and −4.2% along its normal", "values": {"valence_offset_eV": 3.82, "conduction_offset_eV": -2.54, "work_of_separation_J_per_m2": 1.53, "shortest_distance_across_A": 1.72, "interface_dipole_eV": -0.57, "alignment": "straddling (type I), with the lower conduction edge in Ba₂NF and the higher valence edge in Ba₂NF"}, "standard_errors": {}, "definitions": {"valence_offset_eV": "The film's valence edge less the substrate's.", "conduction_offset_eV": "The film's conduction edge less the substrate's.", "work_of_separation_J_per_m2": "The energy to part the interface into two relaxed slabs, with the film still strained.", "shortest_distance_across_A": "The shortest distance between an atom of the substrate and one of the film.", "interface_dipole_eV": "How far joining raises the film's levels against the substrate's, from where a common vacuum level puts them."}, "search": ["the learned potential PET-MAD, with D3's dispersion, relaxed 32 placings, and has a work of separation of 1.52 J/m² for this one", "Al₂O₃ ends, before relaxing and in one cell of its face, in Al, O₃ at 0.8 Å, Al at 1.7 Å, Al at 2.2 Å", "Ba₂NF(0001) is made neutral by a partly filled outer plane, and ends, before relaxing and in 2 cells of its face, in F, Ba₂ at 1.8 Å"], "other_endings": [], "bonding": "shortest distance across 1.72 Å (F–Al, the film's atom first); contacts within 1.17 times their covalent radii and 0.7 Å of both atoms' shortest: F–Al 3.4 per nm² at 1.72–1.74 Å, Ba–Al 1.7 per nm² at 3.72 Å", "structure": {"cell_A": [[0.0, 8.226, 0.0], [-7.124, -4.113, 0.0], [0.0, 0.0, 56.0]], "symbols": "Al O O O Al Al O O O Al Al O O O Al Al O O O Al Al O O O Al Al O O O Al Al O O O Al Al O O O Al Al O O O Al Al O O O Al Al O O O Al Al O O O Al Al O O O Al Al O O O Al Al O O O Al Al O O O Al Al O O O Al Al O O O Al Al O O O Al Al O O O Al Al O O O Al Al O O O Al Al O O O Al Al O O O Al F Ba Ba N N Ba Ba F F Ba Ba N N Ba Ba F F Ba Ba N N Ba Ba F F Ba Ba N N Ba Ba F F Ba Ba N N Ba Ba F F Ba Ba N N Ba Ba F F Ba Ba N N Ba Ba F F Ba Ba N N Ba Ba F", "substrate_atoms": 120, "positions_from_the_learned_potential_A": [[-4.75, 2.74, 7.02], [-3.95, 1.27, 7.21], [-3.87, 4.17, 7.21], [-1.68, 2.78, 7.21], [-2.37, 1.37, 8.09], [-7.12, 4.11, 8.36], [-3.11, 0.09, 9.36], [-0.9, 1.37, 9.36], [-3.11, 2.65, 9.36], [-4.75, 2.74, 10.23], [-2.37, 1.37, 10.69], [-4.02, 4.0, 11.54], [-6.2, 2.74, 11.54], [-4.02, 1.48, 11.54], [-2.37, 4.11, 12.37], [-4.75, 2.74, 12.86], [-3.1, 2.85, 13.69], [-5.67, 4.11, 13.69], [-0.73, 1.26, 13.69], [-2.37, 1.37, 14.53], [-4.75, 0.0, 15.01], [-1.65, 2.63, 15.85], [-3.83, 1.37, 15.85], [-1.65, 0.11, 15.85], [-4.75, 2.74, 16.69], [-2.37, 1.37, 17.17], [-5.48, 1.48, 18.01], [-3.29, 2.74, 18.01], [-5.48, 4.0, 18.01], [-2.39, 4.09, 18.86], [-4.75, 2.74, 19.33], [-4.01, 1.27, 20.19], [-3.85, 4.12, 20.19], [-1.65, 2.86, 20.18], [-2.39, 1.4, 21.23], [-4.75, 0.01, 21.49], [-3.17, 0.08, 22.35], [-0.87, 1.33, 22.3], [-3.07, 2.71, 22.36], [-4.75, 2.74, 22.74], [-7.12, -1.37, 7.02], [-6.32, -2.84, 7.21], [-6.25, 0.06, 7.21], [-4.05, -1.33, 7.21], [-4.75, 5.48, 8.09], [-2.37, 4.11, 8.36], [-5.49, 4.2, 9.36], [-3.27, 5.48, 9.36], [-5.49, -1.46, 9.36], [-7.12, -1.37, 10.23], [-4.75, -2.74, 10.69], [-6.4, -0.11, 11.54], [-1.45, 2.74, 11.54], [-6.4, -2.63, 11.54], [-4.75, -0.0, 12.37], [-7.12, -1.37, 12.86], [-5.48, -1.26, 13.69], [-0.92, 4.11, 13.69], [-3.1, 5.37, 13.69], [-4.75, 5.48, 14.53], [-7.12, 4.11, 15.01], [-4.02, -1.48, 15.85], [-6.2, -2.74, 15.85], [-4.02, 4.22, 15.85], [-0.0, 2.74, 16.69], [-4.75, 5.48, 17.17], [-0.73, 1.48, 18.01], [-5.67, -1.37, 18.01], [-0.73, 4.0, 18.01], [-4.77, 0.03, 18.86], [-7.12, -1.37, 19.33], [-6.4, -2.86, 20.18], [-6.2, 0.0, 20.18], [-3.92, -1.31, 20.26], [-4.76, 5.45, 21.23], [-7.11, 4.11, 21.48], [-5.56, 4.21, 22.36], [-3.23, 5.44, 22.35], [-5.46, -1.42, 22.3], [-0.0, 2.74, 22.7], [-2.37, -1.37, 7.02], [-1.57, 5.38, 7.21], [-1.5, 0.06, 7.21], [-6.43, 2.78, 7.21], [-7.12, 1.37, 8.09], [-4.75, -0.0, 8.36], [-0.74, 4.2, 9.36], [-5.65, 1.37, 9.36], [-0.74, 6.76, 9.36], [-2.37, 6.85, 10.23], [-0.0, 5.48, 10.69], [-1.65, -0.11, 11.54], [-3.83, -1.37, 11.54], [-1.65, 5.6, 11.54], [-0.0, 8.23, 12.37], [-2.37, 6.85, 12.86], [-0.73, 6.97, 13.69], [-3.29, -0.0, 13.69], [-5.48, 1.26, 13.69], [-0.0, 5.48, 14.53], [-2.37, 4.11, 15.01], [-6.4, 2.63, 15.85], [-1.45, 5.48, 15.85], [-6.4, 0.11, 15.85], [-2.37, 6.85, 16.69], [-7.12, 1.37, 17.17], [-3.1, 5.6, 18.01], [-0.92, 6.85, 18.01], [-3.1, -0.11, 18.01], [-7.09, 4.12, 18.86], [-2.37, -1.37, 19.21], [-1.66, 5.49, 20.26], [-1.54, -0.07, 20.26], [-6.39, 2.84, 20.19], [-7.09, 1.37, 21.23], [-2.38, 4.11, 21.48], [-0.79, 4.21, 22.3], [-5.61, 1.31, 22.36], [-0.72, 6.82, 22.35], [-2.38, 6.85, 21.78], [-5.88, 0.7, 48.98], [-3.61, 0.7, 47.68], [-6.97, 2.76, 47.81], [-4.72, 2.76, 46.33], [-1.16, 4.8, 46.1], [-2.31, 2.76, 44.78], [-5.97, 0.7, 44.79], [-7.1, 2.75, 42.95], [-3.54, 0.7, 42.95], [-4.72, 2.75, 41.26], [-1.16, 4.81, 41.26], [-5.91, 0.69, 39.8], [-2.35, 2.75, 39.8], [-3.54, 0.7, 38.34], [-7.1, 2.75, 38.34], [-1.16, 4.81, 36.65], [-4.72, 2.75, 36.65], [-5.91, 0.7, 34.97], [-2.35, 2.75, 34.97], [-7.1, 2.75, 33.51], [-3.53, 0.69, 33.51], [-4.72, 2.75, 32.05], [-1.16, 0.7, 32.05], [-2.35, 2.75, 30.36], [-5.91, 0.7, 30.36], [-7.11, 2.76, 28.53], [-3.57, 0.7, 28.54], [-1.18, 0.68, 26.94], [-4.72, 2.76, 27.46], [-5.92, -3.39, 25.6], [-2.35, 2.74, 25.61], [-4.74, 2.75, 24.48], [-5.88, 4.81, 48.98], [-3.61, 4.81, 47.68], [-6.97, -1.36, 47.81], [-4.72, -1.36, 46.33], [-1.16, 0.69, 46.1], [-2.31, 6.87, 44.78], [-5.97, -3.41, 44.79], [-7.1, -1.36, 42.95], [-3.54, 4.81, 42.95], [-4.72, -1.36, 41.26], [-1.16, 0.7, 41.26], [-5.91, 4.81, 39.8], [-2.35, 6.86, 39.8], [-3.54, 4.81, 38.34], [-7.1, -1.36, 38.34], [-1.16, 0.7, 36.65], [-4.72, -1.36, 36.65], [-5.91, 4.81, 34.97], [-2.35, 6.87, 34.97], [-7.1, -1.36, 33.51], [-3.53, 4.81, 33.51], [-4.72, -1.36, 32.05], [-1.16, 4.81, 32.05], [-2.35, 6.87, 30.36], [-5.91, 4.81, 30.36], [-7.11, -1.36, 28.48], [-3.56, 4.8, 28.54], [-1.17, 4.83, 26.95], [-4.75, -1.36, 26.96], [-5.95, 0.67, 25.6], [-2.35, -1.36, 25.48], [-7.12, -1.36, 24.45]], "relaxed_positions_A": [[-4.75, 2.74, 7.02], [-3.95, 1.27, 7.21], [-3.87, 4.17, 7.21], [-1.68, 2.78, 7.21], [-2.37, 1.37, 8.09], [-7.12, 4.11, 8.36], [-3.11, 0.09, 9.36], [-0.9, 1.37, 9.36], [-3.11, 2.65, 9.36], [-4.75, 2.74, 10.23], [-2.37, 1.37, 10.69], [-4.02, 4.0, 11.54], [-6.2, 2.74, 11.54], [-4.02, 1.48, 11.54], [-2.37, 4.11, 12.37], [-4.75, 2.74, 12.86], [-3.1, 2.85, 13.69], [-5.67, 4.11, 13.69], [-0.73, 1.26, 13.69], [-2.37, 1.37, 14.53], [-4.75, 0.0, 15.01], [-1.65, 2.63, 15.85], [-3.83, 1.37, 15.85], [-1.65, 0.11, 15.85], [-4.75, 2.74, 16.69], [-2.37, 1.37, 17.17], [-5.48, 1.48, 18.01], [-3.29, 2.74, 18.01], [-5.48, 4.0, 18.01], [-2.39, 4.09, 18.87], [-4.75, 2.74, 19.35], [-4.01, 1.27, 20.19], [-3.84, 4.12, 20.18], [-1.65, 2.86, 20.17], [-2.39, 1.4, 21.24], [-4.76, 0.01, 21.49], [-3.17, 0.08, 22.35], [-0.87, 1.33, 22.31], [-3.08, 2.71, 22.36], [-4.75, 2.74, 22.76], [-7.12, -1.37, 7.02], [-6.32, -2.84, 7.21], [-6.25, 0.06, 7.21], [-4.05, -1.33, 7.21], [-4.75, 5.48, 8.09], [-2.37, 4.11, 8.36], [-5.49, 4.2, 9.36], [-3.27, 5.48, 9.36], [-5.49, -1.46, 9.36], [-7.12, -1.37, 10.23], [-4.75, -2.74, 10.69], [-6.4, -0.11, 11.54], [-1.45, 2.74, 11.54], [-6.4, -2.63, 11.54], [-4.75, 0.0, 12.37], [-7.12, -1.37, 12.86], [-5.48, -1.26, 13.69], [-0.92, 4.11, 13.69], [-3.1, 5.37, 13.69], [-4.75, 5.48, 14.53], [-7.12, 4.11, 15.01], [-4.02, -1.48, 15.85], [-6.2, -2.74, 15.85], [-4.02, 4.22, 15.85], [0.0, 2.74, 16.69], [-4.75, 5.48, 17.17], [-0.73, 1.48, 18.01], [-5.67, -1.37, 18.01], [-0.73, 4.0, 18.01], [-4.76, 0.02, 18.87], [-7.12, -1.37, 19.35], [-6.4, -2.86, 20.17], [-6.2, 0.0, 20.18], [-3.92, -1.3, 20.26], [-4.76, 5.46, 21.24], [-7.11, 4.11, 21.49], [-5.55, 4.21, 22.36], [-3.23, 5.44, 22.35], [-5.47, -1.42, 22.31], [0.0, 2.74, 22.74], [-2.37, -1.37, 7.02], [-1.57, 5.38, 7.21], [-1.5, 0.06, 7.21], [-6.43, 2.78, 7.21], [-7.12, 1.37, 8.09], [-4.75, -0.0, 8.36], [-0.74, 4.2, 9.36], [-5.65, 1.37, 9.36], [-0.74, 6.76, 9.36], [-2.37, 6.85, 10.23], [-0.0, 5.48, 10.69], [-1.65, -0.11, 11.54], [-3.83, -1.37, 11.54], [-1.65, 5.6, 11.54], [0.0, 8.23, 12.37], [-2.37, 6.85, 12.86], [-0.73, 6.97, 13.69], [-3.29, 0.0, 13.69], [-5.48, 1.26, 13.69], [0.0, 5.48, 14.53], [-2.37, 4.11, 15.01], [-6.4, 2.63, 15.85], [-1.45, 5.48, 15.85], [-6.4, 0.11, 15.85], [-2.37, 6.85, 16.69], [-7.12, 1.37, 17.17], [-3.1, 5.6, 18.01], [-0.92, 6.85, 18.01], [-3.1, -0.11, 18.01], [-7.1, 4.11, 18.87], [-2.37, -1.37, 19.22], [-1.66, 5.48, 20.26], [-1.54, -0.06, 20.26], [-6.4, 2.84, 20.19], [-7.09, 1.37, 21.24], [-2.38, 4.1, 21.49], [-0.79, 4.2, 22.31], [-5.61, 1.31, 22.36], [-0.72, 6.82, 22.35], [-2.37, 6.85, 21.82], [-5.9, 0.7, 48.89], [-3.63, 0.7, 47.59], [-6.98, 2.76, 47.71], [-4.74, 2.76, 46.24], [-1.17, 4.81, 46.0], [-2.32, 2.76, 44.68], [-5.98, 0.7, 44.7], [-7.11, 2.75, 42.85], [-3.55, 0.7, 42.85], [-4.74, 2.75, 41.17], [-1.17, 4.81, 41.17], [-5.92, 0.7, 39.71], [-2.36, 2.75, 39.71], [-3.55, 0.7, 38.25], [-7.11, 2.75, 38.25], [-1.17, 4.81, 36.56], [-4.74, 2.75, 36.56], [-5.92, 0.7, 34.87], [-2.36, 2.75, 34.87], [-7.11, 2.75, 33.41], [-3.55, 0.7, 33.41], [-4.74, 2.75, 31.96], [-1.18, 0.7, 31.96], [-2.36, 2.75, 30.26], [-5.92, 0.7, 30.26], [-7.1, 2.76, 28.58], [-3.56, 0.7, 28.59], [-1.17, 0.69, 26.99], [-4.73, 2.76, 27.47], [-5.92, -3.41, 25.64], [-2.36, 2.73, 25.64], [-4.75, 2.74, 24.48], [-5.9, 4.81, 48.89], [-3.63, 4.81, 47.59], [-6.98, -1.36, 47.71], [-4.74, -1.36, 46.24], [-1.17, 0.69, 46.0], [-2.32, 6.87, 44.68], [-5.98, -3.41, 44.7], [-7.11, -1.36, 42.85], [-3.55, 4.81, 42.85], [-4.74, -1.36, 41.17], [-1.17, 0.7, 41.17], [-5.92, 4.81, 39.71], [-2.36, 6.86, 39.71], [-3.55, 4.81, 38.25], [-7.11, -1.36, 38.25], [-1.17, 0.7, 36.56], [-4.74, -1.36, 36.56], [-5.92, 4.81, 34.87], [-2.36, 6.87, 34.87], [-7.11, -1.36, 33.41], [-3.55, 4.81, 33.41], [-4.74, -1.36, 31.96], [-1.18, 4.81, 31.96], [-2.36, 6.87, 30.26], [-5.92, 4.81, 30.26], [-7.12, -1.36, 28.51], [-3.55, 4.8, 28.59], [-1.18, 4.8, 26.98], [-4.74, -1.35, 26.98], [-5.95, 0.69, 25.64], [-2.37, -1.36, 25.54], [-7.12, -1.37, 24.48]], "largest_force_eV_per_A": 0.02}, "notes_on_the_results": {"warnings": ["Alone, the slab of Ba₂NF has states deep in its gap, as a face that isn't fully reconstructed does. Its bare levels, the dipole and the work may therefore be far from a real surface's, and so may the line-up where the crystals hardly bond.", "The joined cell has rearranged, moving an atom of Al in Al₂O₃ by 1.3 Å and an atom of F in Ba₂NF by 2.4 Å, and another search could end elsewhere."]}, "run_times": ["structure search with the learned potential PET-MAD and D3 (184 atoms): 594 s on 16 vCPUs (AMD EPYC).", "r²SCAN+rVV10 potentials and edges of a bulk crystal in our DFT code, 2 runs (4 to 10 atoms): 5 to 8 s each on 16 vCPUs (AMD EPYC).", "HSE06 band edges of a bulk crystal in our DFT code, 2 runs (4 to 10 atoms): 5 to 20 s each on 16 vCPUs (AMD EPYC, Intel Xeon).", "r²SCAN+rVV10 relaxation of a slab in our DFT code, 3 runs (64 to 184 atoms): 46 to 338 s each on 16 vCPUs (AMD EPYC, Intel Xeon).", "r²SCAN+rVV10 single point of a slab in our DFT code, 3 runs (64 to 184 atoms): 49 to 201 s each on 16 vCPUs (AMD EPYC, Intel Xeon)."]}